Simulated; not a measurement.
{"material": "F-43m InP(110) on I4mm BaSrTi₂O₆(110) [perovskite (100)]", "family": "junctions of semiconductors and insulators", "design": {"substrate": "BaSrTi2O6", "film": "InP", "fit": 1}, "method": "One abrupt interface between two stoichiometric slabs in vacuum, at 0 K, with the film strained to the substrate. Indices are on the axes of each space group's standard setting. Each crystal was relaxed beforehand in r²SCAN+rVV10 in VASP. The learned potential PET-MAD ranked its faces and endings, and with D3 chose the arrangement, and but for magnetic metals and some other magnets set the film's thinning and inner displacements and each slab's far face, which DFT holds as they are. r²SCAN+rVV10 in our DFT code (PAW, 480 eV, dipole correction) relaxed up to 6 Å on each side of the interface, and the same atoms of each slab alone, for up to three pairs of endings. The values are those of the pair with the highest work of separation less the cost of its two cuts, which is the potential's less what the bare slabs gain in DFT. Band edges are those of the unstrained bulk crystals in HSE06, plus any spin–orbit shift from r²SCAN in VASP, lined up by the atoms' potentials in each slab's middle, and followed to the interface along any field there.", "check_against_measurements": {"summary": "The valence offsets were compared with published measurements on 103 pairs, whatever face was measured, and the conduction offsets on 40, many of them derived from measured gaps. They were 0.91 and 0.93 eV off (root mean square). Half of the valence offsets were within 0.38 eV, but 19 missed by over 1 eV, and the worst by 3.9 eV. Sorted afterwards, those with a face that is said to be made neutral by a partly filled plane, or with a warning of a field, did no better than predicting no change, and those with a gap of over 6 eV were about 1.2 eV off. The work and the dipole are unchecked. About a fifth of the library was added after this comparison: most of its magnets, ordered alloys and semimetals, every crystal of over 24 atoms, and those with Pr, Nd or a noble gas.", "properties": {"valence offset": {"bar": "missed, with a mean error in a change of 0.92 eV, against a bar of 0.35 and 1.76 for predicting no change", "least_change_taken_as_resolved": "0.95 eV"}, "conduction offset": {"bar": "missed, with a mean error in a change of 0.70 eV, against a bar of 0.35 and 1.42 for predicting no change", "least_change_taken_as_resolved": "0.95 eV"}}}, "known_limit": "Our DFT code often warns that a k-mesh, which is shifted off Γ, lacks the crystal's symmetry. For 107 bulk crystals with that warning, the HSE06 gaps were within 0.1 eV of VASP's. Its effect on the slabs is untested.", "warnings": ["BaSrTi₂O₆ is a small ordered cell, which stands for a crystal whose mixed atoms are usually disordered. Its gap and band edges may differ from a random one's by a few tenths of an eV.", "Nothing tests how far the two crystals would react in time, or whether this interface could be grown. Other faces, endings or oxygen contents can give very different values."], "substrate": {"formula": "BaSrTi2O6", "space_group": "I4mm", "lattice_lengths_A": [5.577, 5.577, 7.928], "face": "(110)", "cells_in_the_ending": 1, "outer_planes_before_relaxing": "Ti₂O₄, BaSrO₂ at 2.0 Å", "on_the_relaxed_bare_face": "each element's outermost atom lies at a depth of 0.0 Å for O, 0.1 Å for Ti, 1.8 Å for Sr and 1.9 Å for Ba", "hse06_gap_eV": 3.31, "r2scan_rvv10_gap_without_spin_orbit_coupling_eV": 2.23, "spin_orbit_coupling_included": true, "bare_ionisation_energy_eV": 7.31, "bare_electron_affinity_eV": 4.01}, "film": {"formula": "InP", "space_group": "F-43m", "lattice_lengths_A": [5.886, 5.886, 5.886], "face": "(110)", "cells_in_the_ending": 1, "outer_planes_before_relaxing": "InP, InP at 2.1 Å", "on_the_relaxed_bare_face": "each element's outermost atom lies at a depth of 0.0 Å for P and 0.7 Å for In", "note": "The lattice lengths are the unstrained crystal's, and the bare levels the strained film's.", "hse06_gap_eV": 1.38, "r2scan_rvv10_gap_without_spin_orbit_coupling_eV": 1.06, "spin_orbit_coupling_included": true, "bare_ionisation_energy_eV": 5.55, "bare_electron_affinity_eV": 4.17}, "fit": "4 cells of InP(110) on 3 of BaSrTi₂O₆(110), with [1-10] along [001], in 93.8 Å² and 238 atoms; the film is strained by +0.5% and −4.8% in the plane and +1.2% along its normal", "values": {"valence_offset_eV": 1.94, "conduction_offset_eV": 0.02, "work_of_separation_J_per_m2": 0.75, "shortest_distance_across_A": 2.23, "interface_dipole_eV": 0.18, "alignment": "between types I and II, as the two conduction edges are nearly level"}, "standard_errors": {}, "definitions": {"valence_offset_eV": "The film's valence edge less the substrate's.", "conduction_offset_eV": "The film's conduction edge less the substrate's.", "work_of_separation_J_per_m2": "The energy to part the interface into two relaxed slabs, with the film still strained.", "shortest_distance_across_A": "The shortest distance between an atom of the substrate and one of the film.", "interface_dipole_eV": "How far joining raises the film's levels against the substrate's, from where a common vacuum level puts them."}, "search": ["the learned potential PET-MAD, with D3's dispersion, relaxed 32 placings of 2 pairs of endings, and has a work of separation of 0.75 J/m² for this one", "BaSrTi₂O₆ ends, before relaxing and in one cell of its face, in Ti₂O₄, BaSrO₂ at 2.0 Å", "InP ends, before relaxing and in one cell of its face, in InP, InP at 2.1 Å", "BaSrTi₂O₆'s indices are on its ordered cell's axes, and its (110) is the (100) face of its parent perovskite"], "other_endings": ["in the same DFT with BaSrTi₂O₆ ending in BaSrO₂, Ti₂O₄ at 2.0 Å, which ranks 0.15 J/m² behind: valence offset +1.64 eV, conduction offset −0.29 eV, dipole +3.01 eV and work of separation 0.60 J/m², with a bare ionisation energy of 4.18 eV for BaSrTi₂O₆ and In–O nearest across (its joined cell's furthest atom, of In, moved 0.69 Å; less sure, for the start of a reaction or of mixing)"], "bonding": "shortest distance across 2.23 Å (In–O, the film's atom first); contacts within 1.17 times their covalent radii and 0.7 Å of both atoms' shortest: In–O 2.1 per nm² at 2.23–2.24 Å, P–Ti 4.3 per nm² at 2.57–2.72 Å", "structure": {"cell_A": [[-5.62, 5.591, 0.0], [-5.534, -11.183, 0.0], [0.0, 0.0, 56.0]], "symbols": "Ba Sr O O O Ti Ti O O O Ba Sr O O O Ti Ti O O O Ba Sr O O O Ti Ti O O O Ba Sr O O O Ti Ti O O O Ba Sr O O O Ti Ti O O O Ba Sr O O O Ti Ti O O O Ba Sr O O O Ti Ti O O O Ba Sr O O O Ti Ti O O O Ba Sr O O O Ti Ti O O O Ba Sr O O O Ti Ti O O O Ba Sr O O O Ti Ti O O O Ba Sr O O O Ti Ti O O O Ba Sr O O O Ti Ti O O O Ba Sr O O O Ti Ti O O O Ba Sr O O O Ti Ti O O O In P In P In P In P In P In P In P In P In P In P In P In P In P In P In P In P In P In P In P In P In P In P In P In P In P In P In P In P In P In P In P In P In P In P In P In P In P In P In P In P In P In P In P In P", "substrate_atoms": 150, "positions_from_the_learned_potential_A": [[-2.79, -2.78, 7.26], [-5.59, 0.01, 7.55], [-2.84, -5.56, 7.27], [-5.64, 2.87, 7.27], [-4.23, -1.36, 9.21], [-2.8, 0.01, 9.17], [-5.58, -2.79, 9.17], [-1.45, -1.36, 9.2], [-4.22, -4.14, 9.2], [-7.04, 1.43, 9.18], [-5.61, 0.02, 11.23], [-2.78, -2.78, 11.22], [-5.67, 2.84, 11.2], [-2.81, -5.53, 11.2], [-7.05, 1.45, 13.15], [-5.58, -2.8, 13.16], [-2.79, -0.0, 13.16], [-4.23, -4.13, 13.16], [-1.45, -1.34, 13.16], [-4.24, -1.35, 13.16], [-2.81, -2.77, 15.13], [-5.6, 0.01, 15.13], [-2.82, -5.54, 15.13], [-5.66, 2.85, 15.13], [-4.24, -1.35, 17.1], [-2.79, -0.0, 17.1], [-5.58, -2.8, 17.1], [-1.45, -1.34, 17.1], [-4.23, -4.13, 17.1], [-7.05, 1.45, 17.11], [-5.62, 0.02, 19.07], [-2.79, -2.79, 19.07], [-5.66, 2.84, 19.07], [-2.82, -5.54, 19.07], [-7.02, 1.48, 21.06], [-5.62, -2.85, 21.05], [-2.81, -0.04, 20.98], [-4.22, -4.11, 21.02], [-1.45, -1.32, 21.04], [-4.21, -1.31, 21.07], [-2.86, -2.82, 23.02], [-5.73, -0.09, 23.03], [-2.86, -5.56, 23.01], [-5.63, 2.94, 23.03], [-4.21, -1.21, 24.76], [-2.87, -0.01, 24.84], [-5.62, -2.9, 24.98], [-1.53, -1.43, 25.39], [-4.24, -4.09, 24.96], [-6.91, 1.48, 24.76], [-8.36, -8.37, 7.26], [-5.53, -11.17, 7.55], [-2.87, 0.03, 7.27], [-5.58, -8.32, 7.27], [-4.26, 4.23, 9.21], [-8.36, -5.58, 9.17], [-5.6, 2.8, 9.17], [-7.01, -6.95, 9.2], [-4.24, 1.45, 9.2], [-1.44, 1.43, 9.18], [-5.55, -11.16, 11.23], [-8.35, -8.38, 11.22], [-5.61, -8.34, 11.2], [-2.84, 0.06, 11.2], [-1.46, 1.45, 13.15], [-5.6, 2.79, 13.16], [-8.36, -5.59, 13.16], [-4.26, 1.46, 13.16], [-7.01, -6.93, 13.16], [-4.27, 4.25, 13.16], [-2.83, 2.82, 15.13], [-0.01, 0.01, 15.13], [-2.85, 0.05, 15.13], [-5.6, -8.33, 15.13], [-4.27, 4.25, 17.1], [-8.36, -5.59, 17.1], [-5.6, 2.79, 17.1], [-7.01, -6.93, 17.1], [-4.26, 1.46, 17.1], [-1.46, 1.45, 17.11], [-0.02, 0.02, 19.07], [-2.82, 2.8, 19.07], [-5.6, -8.34, 19.07], [-2.84, 0.06, 19.07], [-6.99, -9.71, 21.03], [-5.62, 2.76, 20.98], [-8.36, -5.62, 21.03], [-4.26, 1.48, 21.06], [-7.02, -6.92, 21.03], [-9.79, -6.92, 21.04], [-8.35, -8.36, 23.01], [-11.12, -5.54, 22.99], [-2.75, 0.07, 23.03], [-5.58, -8.27, 23.0], [-9.84, -6.9, 24.86], [-8.42, -5.73, 24.94], [-5.68, 2.8, 24.83], [-7.04, -6.9, 24.92], [-4.27, 1.44, 25.39], [-1.41, 1.4, 24.86], [-8.39, -2.78, 7.26], [-5.56, -5.58, 7.55], [-8.43, -5.56, 7.27], [-5.61, -2.72, 7.27], [-4.2, -6.95, 9.21], [-2.77, -5.58, 9.17], [-5.55, -8.38, 9.17], [-7.04, -1.36, 9.2], [-9.81, -4.14, 9.2], [-7.01, -4.16, 9.18], [-5.58, -5.57, 11.23], [-8.38, -2.78, 11.22], [-5.64, -2.75, 11.2], [-8.4, -5.53, 11.2], [-7.02, -4.14, 13.15], [-5.55, -8.39, 13.16], [-8.39, -0.0, 13.16], [-9.82, -4.13, 13.16], [-7.04, -1.34, 13.16], [-4.21, -6.94, 13.16], [-8.4, -2.77, 15.13], [-5.57, -5.58, 15.13], [-8.41, -5.54, 15.13], [-5.63, -2.74, 15.13], [-4.21, -6.94, 17.1], [-8.39, -0.0, 17.1], [-5.55, -8.39, 17.1], [-7.04, -1.34, 17.1], [-9.82, -4.13, 17.1], [-7.02, -4.14, 17.11], [-5.59, -5.57, 19.07], [-8.38, -2.79, 19.07], [-5.63, -2.75, 19.07], [-8.41, -5.54, 19.07], [-7.03, -4.11, 21.01], [-5.56, -8.41, 21.03], [-2.82, -5.64, 21.05], [-9.84, -4.13, 21.05], [-7.04, -1.32, 21.05], [-4.19, -6.94, 21.02], [-8.4, -2.8, 23.08], [-5.59, -5.62, 23.17], [-8.38, -5.51, 22.99], [-5.65, -2.77, 23.01], [-4.18, -6.87, 25.08], [-8.42, -0.1, 24.98], [-5.6, -8.55, 24.94], [-7.04, -1.28, 24.95], [-9.85, -4.12, 24.9], [-6.97, -4.11, 25.08], [-9.32, -3.61, 48.04], [-4.67, -1.74, 48.74], [-5.54, -2.62, 46.48], [-8.03, -2.31, 46.36], [-9.04, -3.32, 44.25], [-4.56, -1.63, 44.31], [-5.54, -2.6, 42.18], [-8.03, -2.3, 42.18], [-9.03, -3.3, 40.08], [-4.54, -1.6, 40.08], [-5.54, -2.6, 37.97], [-8.03, -2.3, 37.97], [-9.03, -3.3, 35.87], [-4.54, -1.6, 35.87], [-5.54, -2.6, 33.76], [-8.03, -2.3, 33.76], [-9.09, -3.37, 31.73], [-4.47, -1.53, 31.74], [-5.44, -2.52, 29.65], [-7.92, -2.2, 29.82], [-9.08, -3.34, 27.99], [-4.78, -1.86, 27.35], [-5.15, 0.58, 48.04], [-6.03, -8.73, 48.74], [-6.9, -9.61, 46.48], [-3.86, 1.88, 46.36], [-4.87, 0.87, 44.25], [-5.92, -8.62, 44.31], [-6.9, -9.59, 42.18], [-3.86, 1.89, 42.18], [-4.86, 0.89, 40.08], [-5.9, -8.59, 40.08], [-6.9, -9.59, 37.97], [-3.86, 1.89, 37.97], [-4.86, 0.89, 35.87], [-5.9, -8.59, 35.87], [-6.9, -9.59, 33.76], [-3.86, 1.89, 33.76], [-4.8, 0.95, 31.6], [-5.97, -8.66, 31.59], [-6.98, -9.68, 29.43], [-3.94, 1.8, 29.33], [-5.11, 0.61, 27.28], [-5.81, -8.49, 27.51], [-6.51, -6.41, 48.04], [-7.48, 1.05, 48.74], [-2.73, -5.41, 46.48], [-5.22, -5.11, 46.36], [-6.23, -6.12, 44.25], [-7.37, 1.17, 44.31], [-2.73, -5.4, 42.18], [-5.22, -5.1, 42.18], [-6.22, -6.1, 40.08], [-7.35, 1.19, 40.08], [-2.73, -5.4, 37.97], [-5.22, -5.1, 37.97], [-6.22, -6.1, 35.87], [-7.35, 1.19, 35.87], [-2.73, -5.4, 33.76], [-5.22, -5.1, 33.76], [-6.28, -6.16, 31.72], [-7.28, 1.26, 31.73], [-2.63, -5.32, 29.65], [-5.11, -5.0, 29.8], [-6.27, -6.13, 27.96], [-7.58, 0.93, 27.35], [-2.34, -2.21, 48.04], [-8.84, -5.93, 48.74], [-9.71, -6.81, 46.48], [-1.05, -0.91, 46.36], [-2.06, -1.93, 44.25], [-8.73, -5.82, 44.31], [-9.71, -6.8, 42.18], [-1.05, -0.9, 42.18], [-2.05, -1.91, 40.08], [-8.71, -5.8, 40.08], [-9.71, -6.8, 37.97], [-1.05, -0.9, 37.97], [-2.05, -1.91, 35.87], [-8.71, -5.8, 35.87], [-9.71, -6.8, 33.76], [-1.05, -0.9, 33.76], [-1.99, -1.85, 31.6], [-8.78, -5.87, 31.6], [-9.79, -6.89, 29.43], [-1.13, -0.99, 29.34], [-2.31, -2.2, 27.33], [-8.63, -5.68, 27.52]], "relaxed_positions_A": [[-2.79, -2.78, 7.26], [-5.59, 0.01, 7.55], [-2.84, -5.56, 7.27], [-5.64, 2.87, 7.27], [-4.23, -1.36, 9.21], [-2.8, 0.01, 9.17], [-5.58, -2.79, 9.17], [-1.45, -1.36, 9.2], [-4.22, -4.14, 9.2], [-7.04, 1.43, 9.18], [-5.61, 0.02, 11.23], [-2.78, -2.78, 11.22], [-5.67, 2.84, 11.2], [-2.81, -5.53, 11.2], [-7.05, 1.45, 13.15], [-5.58, -2.8, 13.16], [-2.79, -0.0, 13.16], [-4.23, -4.13, 13.16], [-1.45, -1.34, 13.16], [-4.24, -1.35, 13.16], [-2.81, -2.77, 15.13], [-5.6, 0.01, 15.13], [-2.82, -5.54, 15.13], [-5.66, 2.85, 15.13], [-4.24, -1.35, 17.1], [-2.79, -0.0, 17.1], [-5.58, -2.8, 17.1], [-1.45, -1.34, 17.1], [-4.23, -4.13, 17.1], [-7.05, 1.45, 17.11], [-5.62, 0.02, 19.07], [-2.79, -2.79, 19.07], [-5.66, 2.84, 19.07], [-2.82, -5.54, 19.07], [-7.02, 1.48, 21.05], [-5.62, -2.85, 21.06], [-2.81, -0.04, 21.0], [-4.23, -4.12, 21.02], [-1.45, -1.33, 21.04], [-4.22, -1.31, 21.06], [-2.86, -2.82, 23.02], [-5.73, -0.09, 23.03], [-2.86, -5.56, 23.01], [-5.63, 2.95, 23.03], [-4.21, -1.22, 24.74], [-2.87, -0.02, 24.85], [-5.61, -2.9, 24.98], [-1.53, -1.44, 25.4], [-4.23, -4.09, 24.96], [-6.9, 1.48, 24.74], [-8.36, -8.37, 7.26], [-5.53, -11.17, 7.55], [-2.87, 0.03, 7.27], [-5.58, -8.32, 7.27], [-4.26, 4.23, 9.21], [-8.36, -5.58, 9.17], [-5.6, 2.8, 9.17], [-7.01, -6.95, 9.2], [-4.24, 1.45, 9.2], [-1.44, 1.43, 9.18], [-5.55, -11.16, 11.23], [-8.35, -8.38, 11.22], [-5.61, -8.34, 11.2], [-2.84, 0.06, 11.2], [-1.46, 1.45, 13.15], [-5.6, 2.79, 13.16], [-8.36, -5.59, 13.16], [-4.26, 1.46, 13.16], [-7.01, -6.93, 13.16], [-4.27, 4.25, 13.16], [-2.83, 2.82, 15.13], [-0.01, 0.01, 15.13], [-2.85, 0.05, 15.13], [-5.6, -8.33, 15.13], [-4.27, 4.25, 17.1], [-8.36, -5.59, 17.1], [-5.6, 2.79, 17.1], [-7.01, -6.93, 17.1], [-4.26, 1.46, 17.1], [-1.46, 1.45, 17.11], [-0.02, 0.02, 19.07], [-2.82, 2.8, 19.07], [-5.6, -8.34, 19.07], [-2.84, 0.06, 19.07], [-6.99, -9.71, 21.03], [-5.62, 2.76, 21.0], [-8.36, -5.62, 21.04], [-4.26, 1.47, 21.07], [-7.02, -6.92, 21.03], [-9.79, -6.93, 21.03], [-8.35, -8.36, 23.02], [-11.12, -5.55, 23.0], [-2.75, 0.06, 23.03], [-5.59, -8.27, 23.0], [-9.84, -6.92, 24.86], [-8.42, -5.73, 24.95], [-5.68, 2.79, 24.85], [-7.04, -6.91, 24.93], [-4.26, 1.43, 25.39], [-1.42, 1.38, 24.86], [-8.39, -2.78, 7.26], [-5.56, -5.58, 7.55], [-8.43, -5.56, 7.27], [-5.61, -2.72, 7.27], [-4.2, -6.95, 9.21], [-2.77, -5.58, 9.17], [-5.55, -8.38, 9.17], [-7.04, -1.36, 9.2], [-9.81, -4.14, 9.2], [-7.01, -4.16, 9.18], [-5.58, -5.57, 11.23], [-8.38, -2.78, 11.22], [-5.64, -2.75, 11.2], [-8.4, -5.53, 11.2], [-7.02, -4.14, 13.15], [-5.55, -8.39, 13.16], [-8.39, -0.0, 13.16], [-9.82, -4.13, 13.16], [-7.04, -1.34, 13.16], [-4.21, -6.94, 13.16], [-8.4, -2.77, 15.13], [-5.57, -5.58, 15.13], [-8.41, -5.54, 15.13], [-5.63, -2.74, 15.13], [-4.21, -6.94, 17.1], [-8.39, -0.0, 17.1], [-5.55, -8.39, 17.1], [-7.04, -1.34, 17.1], [-9.82, -4.13, 17.1], [-7.02, -4.14, 17.11], [-5.59, -5.57, 19.07], [-8.38, -2.79, 19.07], [-5.63, -2.75, 19.07], [-8.41, -5.54, 19.07], [-7.03, -4.11, 21.01], [-5.56, -8.41, 21.04], [-2.82, -5.65, 21.06], [-9.84, -4.13, 21.05], [-7.04, -1.32, 21.05], [-4.19, -6.94, 21.02], [-8.41, -2.8, 23.1], [-5.59, -5.63, 23.19], [-8.39, -5.52, 22.99], [-5.65, -2.77, 23.01], [-4.18, -6.87, 25.09], [-8.42, -0.1, 24.99], [-5.61, -8.56, 24.95], [-7.03, -1.29, 24.94], [-9.86, -4.14, 24.9], [-6.97, -4.12, 25.09], [-9.3, -3.6, 48.06], [-4.65, -1.73, 48.76], [-5.52, -2.61, 46.5], [-8.01, -2.3, 46.38], [-9.02, -3.31, 44.27], [-4.54, -1.62, 44.33], [-5.52, -2.6, 42.2], [-8.01, -2.29, 42.2], [-9.01, -3.3, 40.1], [-4.52, -1.59, 40.1], [-5.52, -2.6, 37.99], [-8.01, -2.29, 37.99], [-9.01, -3.3, 35.88], [-4.52, -1.59, 35.88], [-5.52, -2.6, 33.78], [-8.01, -2.29, 33.78], [-9.07, -3.36, 31.73], [-4.45, -1.52, 31.75], [-5.43, -2.51, 29.67], [-7.91, -2.19, 29.81], [-9.07, -3.3, 27.96], [-4.77, -1.85, 27.35], [-5.13, 0.59, 48.06], [-6.01, -8.72, 48.76], [-6.88, -9.6, 46.5], [-3.84, 1.89, 46.38], [-4.85, 0.88, 44.27], [-5.9, -8.61, 44.33], [-6.88, -9.59, 42.2], [-3.84, 1.9, 42.2], [-4.84, 0.9, 40.1], [-5.88, -8.58, 40.1], [-6.88, -9.59, 37.99], [-3.84, 1.9, 37.99], [-4.84, 0.9, 35.88], [-5.88, -8.58, 35.88], [-6.88, -9.59, 33.78], [-3.84, 1.9, 33.78], [-4.78, 0.96, 31.61], [-5.95, -8.65, 31.61], [-6.95, -9.66, 29.45], [-3.92, 1.81, 29.35], [-5.09, 0.62, 27.31], [-5.82, -8.47, 27.51], [-6.49, -6.4, 48.06], [-7.46, 1.06, 48.76], [-2.71, -5.4, 46.5], [-5.2, -5.1, 46.38], [-6.21, -6.11, 44.27], [-7.35, 1.18, 44.33], [-2.71, -5.39, 42.2], [-5.2, -5.09, 42.2], [-6.2, -6.09, 40.1], [-7.33, 1.2, 40.1], [-2.71, -5.39, 37.99], [-5.2, -5.09, 37.99], [-6.2, -6.09, 35.88], [-7.33, 1.2, 35.88], [-2.71, -5.39, 33.78], [-5.2, -5.09, 33.78], [-6.25, -6.15, 31.72], [-7.26, 1.27, 31.75], [-2.62, -5.31, 29.67], [-5.1, -4.99, 29.79], [-6.26, -6.09, 27.92], [-7.57, 0.94, 27.35], [-2.32, -2.2, 48.06], [-8.82, -5.93, 48.76], [-9.69, -6.8, 46.5], [-1.03, -0.91, 46.38], [-2.04, -1.92, 44.27], [-8.71, -5.81, 44.33], [-9.69, -6.79, 42.2], [-1.03, -0.89, 42.2], [-2.03, -1.9, 40.1], [-8.69, -5.79, 40.1], [-9.69, -6.79, 37.99], [-1.03, -0.89, 37.99], [-2.03, -1.9, 35.88], [-8.69, -5.79, 35.88], [-9.69, -6.79, 33.78], [-1.03, -0.89, 33.78], [-1.97, -1.84, 31.62], [-8.76, -5.86, 31.61], [-9.76, -6.87, 29.45], [-1.11, -0.98, 29.35], [-2.3, -2.19, 27.35], [-8.64, -5.67, 27.51]], "largest_force_eV_per_A": 0.011}, "run_times": ["structure search with the learned potential PET-MAD and D3 (238 atoms): 546 s on 16 vCPUs (Intel Xeon).", "r²SCAN+rVV10 potentials and edges of a bulk crystal in our DFT code, 2 runs (2 to 10 atoms): 10 to 13 s each on 16 vCPUs (AMD EPYC, Intel Xeon).", "HSE06 band edges of a bulk crystal in our DFT code, 2 runs (2 to 10 atoms): 11 to 19 s each on 16 vCPUs (AMD EPYC, Intel Xeon).", "r²SCAN+rVV10 relaxation of a slab in our DFT code, 5 runs (88 to 238 atoms): 68 to 1,315 s each on 16 vCPUs (AMD EPYC).", "r²SCAN+rVV10 single point of a slab in our DFT code, 5 runs (88 to 238 atoms): 53 to 585 s each on 16 vCPUs (AMD EPYC, Intel Xeon)."]}